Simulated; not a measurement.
{"material": "I222 Ag₂BaSnSe₄(001) on Pmc2₁ ScAlN₂(110) [wurtzite (10-10)]", "family": "junctions of semiconductors and insulators", "design": {"substrate": "ScAlN2", "film": "Ag2BaSnSe4", "fit": 1}, "method": "One abrupt interface between two stoichiometric slabs in vacuum, at 0 K, with the film strained to the substrate. Indices are on the axes of each space group's standard setting. Each crystal was relaxed beforehand in r²SCAN+rVV10 in VASP. The learned potential PET-MAD ranked its faces and endings, and with D3 chose the arrangement, and but for magnetic metals and some other magnets set the film's thinning and inner displacements and each slab's far face, which DFT holds as they are. r²SCAN+rVV10 in our DFT code (PAW, 480 eV, dipole correction) relaxed up to 6 Å on each side of the interface, and the same atoms of each slab alone, for up to three pairs of endings. The values are those of the pair with the highest work of separation less the cost of its two cuts, which is the potential's less what the bare slabs gain in DFT. Band edges are those of the unstrained bulk crystals in HSE06, plus any spin–orbit shift from r²SCAN in VASP, lined up by the atoms' potentials in each slab's middle, and followed to the interface along any field there.", "check_against_measurements": {"summary": "The valence offsets were compared with published measurements on 103 pairs, whatever face was measured, and the conduction offsets on 40, many of them derived from measured gaps. They were 0.91 and 0.93 eV off (root mean square). Half of the valence offsets were within 0.38 eV, but 19 missed by over 1 eV, and the worst by 3.9 eV. Sorted afterwards, those with a face that is said to be made neutral by a partly filled plane, or with a warning of a field, did no better than predicting no change, and those with a gap of over 6 eV were about 1.2 eV off. The work and the dipole are unchecked. About a fifth of the library was added after this comparison: most of its magnets, ordered alloys and semimetals, every crystal of over 24 atoms, and those with Pr, Nd or a noble gas.", "properties": {"valence offset": {"bar": "missed, with a mean error in a change of 0.92 eV, against a bar of 0.35 and 1.76 for predicting no change", "least_change_taken_as_resolved": "0.95 eV"}, "conduction offset": {"bar": "missed, with a mean error in a change of 0.70 eV, against a bar of 0.35 and 1.42 for predicting no change", "least_change_taken_as_resolved": "0.95 eV"}}}, "warnings": ["ScAlN₂ is a small ordered cell, which stands for a crystal whose mixed atoms are usually disordered. Its gap and band edges may differ from a random one's by a few tenths of an eV.", "Nothing tests how far the two crystals would react in time, or whether this interface could be grown. Other faces, endings or oxygen contents can give very different values."], "caution": "Some of these results are doubtful; see the notes after them.", "substrate": {"formula": "ScAlN2", "space_group": "Pmc2_1", "lattice_lengths_A": [3.322, 5.916, 4.934], "face": "(110)", "cells_in_the_ending": 1, "outer_planes_before_relaxing": "ScAlN₂, ScAlN₂ at 1.0 Å, ScAlN₂ at 3.0 Å", "on_the_relaxed_bare_face": "each element's outermost atom lies at a depth of 0.0 Å for Sc, 0.1 Å for N and 0.5 Å for Al", "hse06_gap_eV": 4.21, "r2scan_rvv10_gap_without_spin_orbit_coupling_eV": 3.37, "spin_orbit_coupling_included": false, "bare_ionisation_energy_eV": 5.17, "bare_electron_affinity_eV": 0.96}, "film": {"formula": "Ag2BaSnSe4", "space_group": "I222", "lattice_lengths_A": [7.139, 7.479, 8.349], "face": "(001)", "cells_in_the_ending": 1, "outer_planes_before_relaxing": "AgSe₂, BaSn at 1.5 Å, AgSe₂ at 3.0 Å", "on_the_relaxed_bare_face": "each element's outermost atom lies at a depth of 0.0 Å for Se, 0.2 Å for Ag, 1.4 Å for Sn and 1.7 Å for Ba", "note": "The lattice lengths are the unstrained crystal's, and the bare levels the strained film's.", "hse06_gap_eV": 0.87, "r2scan_rvv10_gap_without_spin_orbit_coupling_eV": 0.39, "spin_orbit_coupling_included": true, "bare_ionisation_energy_eV": 4.98, "bare_electron_affinity_eV": 4.11}, "fit": "2 cells of Ag₂BaSnSe₄(001) on 3 of ScAlN₂(110), with [100] along [1-10], in 100.4 Å² and 264 atoms; the film is strained by −1.0% and −5.0% in the plane and +4.2% along its normal", "values": {"valence_offset_eV": 1.4, "conduction_offset_eV": -1.94, "work_of_separation_J_per_m2": 0.82, "shortest_distance_across_A": 2.14, "interface_dipole_eV": 1.21, "alignment": "straddling (type I), with the lower conduction edge in Ag₂BaSnSe₄ and the higher valence edge in Ag₂BaSnSe₄"}, "standard_errors": {}, "definitions": {"valence_offset_eV": "The film's valence edge less the substrate's.", "conduction_offset_eV": "The film's conduction edge less the substrate's.", "work_of_separation_J_per_m2": "The energy to part the interface into two relaxed slabs, with the film still strained.", "shortest_distance_across_A": "The shortest distance between an atom of the substrate and one of the film.", "interface_dipole_eV": "How far joining raises the film's levels against the substrate's, from where a common vacuum level puts them."}, "search": ["the learned potential PET-MAD, with D3's dispersion, relaxed 32 placings, and has a work of separation of 0.84 J/m² for this one", "ScAlN₂ ends, before relaxing and in one cell of its face, in ScAlN₂, ScAlN₂ at 1.0 Å, ScAlN₂ at 3.0 Å", "Ag₂BaSnSe₄ ends, before relaxing and in one cell of its face, in AgSe₂, BaSn at 1.5 Å, AgSe₂ at 3.0 Å", "ScAlN₂'s indices are on its ordered cell's axes, and its (110) is the (10-10) face of its parent wurtzite", "Ag₂BaSnSe₄ is chiral, and the search may have laid it in either hand"], "other_endings": [], "bonding": "shortest distance across 2.14 Å (Ag–N, the film's atom first); contacts within 1.17 times their covalent radii and 0.7 Å of both atoms' shortest: Ag–N 2.0 per nm² at 2.14–2.36 Å, Ag–Al 1.0 per nm² at 2.65 Å, Se–Sc 5.0 per nm² at 2.70–3.36 Å, Ba–N 2.0 per nm² at 2.72–2.87 Å, Ba–Al 1.0 per nm² at 3.29 Å", "structure": {"cell_A": [[0.0, 6.784, 0.0], [-14.802, 0.0, 0.0], [0.0, 0.0, 60.48]], "symbols": "N Sc Al N N Al Sc N N Sc Al N N Al Sc N N Sc Al N N Al Sc N N Sc Al N N Al Sc N N Sc Al N N Al Sc N N Sc Al N N Al Sc N N Sc Al N N Al Sc N N Sc Al N N Al Sc N N Sc Al N N Al Sc N N Sc Al N N Al Sc N N Sc Al N N Al Sc N N Sc Al N N Al Sc N N Sc Al N N Al Sc N N Sc Al N N Al Sc N N Sc Al N N Al Sc N N Sc Al N N Al Sc N N Sc Al N N Al Sc N N Sc Al N N Al Sc N N Sc Al N N Al Sc N N Sc Al N N Al Sc N N Sc Al N N Al Sc N Ag Se Se Ba Sn Se Se Ag Ag Se Se Ba Sn Se Se Ag Ag Se Se Ba Sn Se Se Ag Ag Se Se Ba Sn Se Se Ag Ag Se Se Ba Sn Se Se Ag Ag Se Se Ba Sn Se Se Ag Ag Se Se Ba Sn Se Se Ag Ag Se Se Ba Sn Se Se Ag Ag Se Se Ba Sn Se Se Ag Ag Se Se Ba Sn Se Se Ag Ag Se Se Ba Sn Se Se Ag Ag Se Se Ba Sn Se Se Ag", "substrate_atoms": 168, "positions_from_the_learned_potential_A": [[-5.37, 4.73, 7.61], [-7.35, 4.68, 7.45], [-7.2, 1.22, 7.94], [-5.46, 1.12, 7.57], [-7.93, 6.41, 8.39], [-9.83, 6.36, 8.42], [-4.94, 2.88, 8.44], [-7.7, 2.9, 8.55], [-5.26, 6.38, 10.38], [-7.41, 6.29, 10.41], [-7.3, 2.87, 10.47], [-5.43, 2.75, 10.47], [-7.9, 1.3, 11.28], [-9.79, 1.21, 11.35], [-4.94, 4.52, 11.39], [-7.71, 4.48, 11.43], [-5.24, 1.23, 13.25], [-7.4, 1.18, 13.27], [-7.31, 4.5, 13.32], [-5.43, 4.39, 13.38], [-7.9, 2.95, 14.19], [-9.78, 2.85, 14.24], [-4.94, 6.16, 14.29], [-7.71, 6.12, 14.31], [-5.24, 2.85, 16.15], [-7.4, 2.81, 16.17], [-7.31, 6.12, 16.22], [-5.43, 6.02, 16.27], [-7.9, 4.58, 17.08], [-9.78, 4.47, 17.14], [-4.94, 1.0, 17.19], [-7.71, 0.96, 17.21], [-5.24, 4.48, 19.04], [-7.4, 4.44, 19.07], [-7.31, 0.96, 19.11], [-5.43, 0.86, 19.17], [-7.9, 6.2, 19.98], [-9.78, 6.1, 20.04], [-4.94, 2.63, 20.08], [-7.71, 2.59, 20.11], [-5.24, 6.11, 21.93], [-7.4, 6.1, 21.97], [-7.31, 2.6, 22.03], [-5.43, 2.53, 22.09], [-7.89, 1.06, 22.94], [-9.77, 0.94, 22.88], [-4.95, 4.32, 23.01], [-7.71, 4.23, 22.99], [-5.31, 0.91, 24.78], [-7.48, 0.88, 25.02], [-7.41, 4.27, 24.92], [-5.51, 4.21, 25.07], [-8.02, 2.73, 25.87], [-9.76, 2.61, 25.41], [-4.76, 5.99, 25.99], [-7.98, 5.79, 25.87], [-0.44, 4.73, 7.61], [-2.42, 4.68, 7.45], [-2.27, 1.22, 7.94], [-0.53, 1.12, 7.57], [-3.0, 6.41, 8.39], [-4.9, 6.36, 8.42], [-0.01, 2.88, 8.44], [-2.77, 2.9, 8.55], [-0.33, 6.38, 10.38], [-2.48, 6.29, 10.41], [-2.37, 2.87, 10.47], [-0.5, 2.75, 10.47], [-2.96, 1.3, 11.28], [-4.86, 1.21, 11.35], [-0.01, 4.52, 11.39], [-2.78, 4.48, 11.43], [-0.31, 1.23, 13.25], [-2.47, 1.18, 13.27], [-2.38, 4.5, 13.32], [-0.5, 4.39, 13.38], [-2.96, 2.95, 14.19], [-4.84, 2.85, 14.24], [-0.0, 6.16, 14.29], [-2.77, 6.12, 14.31], [-0.31, 2.85, 16.15], [-2.47, 2.81, 16.17], [-2.38, 6.12, 16.22], [-0.5, 6.02, 16.27], [-2.96, 4.58, 17.08], [-4.84, 4.47, 17.14], [-0.0, 1.0, 17.19], [-2.77, 0.96, 17.21], [-0.31, 4.48, 19.04], [-2.47, 4.44, 19.07], [-2.38, 0.96, 19.11], [-0.5, 0.86, 19.17], [-2.96, 6.2, 19.98], [-4.84, 6.1, 20.04], [-0.0, 2.63, 20.08], [-2.77, 2.59, 20.11], [-0.32, 6.09, 21.93], [-2.48, 6.07, 21.99], [-2.39, 2.59, 21.99], [-0.51, 2.51, 22.06], [-2.98, 1.07, 22.87], [-4.85, 0.94, 22.91], [-0.04, 4.27, 23.0], [-2.77, 4.18, 22.99], [-0.24, 0.96, 24.76], [-2.4, 0.99, 24.85], [-2.38, 4.22, 24.91], [-0.5, 4.13, 25.09], [-3.04, 2.71, 25.84], [-4.82, 2.56, 25.45], [-14.72, 6.0, 25.91], [-2.85, 5.91, 25.47], [-10.3, 4.73, 7.61], [-12.29, 4.68, 7.45], [-12.13, 1.22, 7.94], [-10.4, 1.12, 7.57], [-12.87, 6.41, 8.39], [-14.77, 6.36, 8.42], [-9.88, 2.88, 8.44], [-12.64, 2.9, 8.55], [-10.19, 6.38, 10.38], [-12.35, 6.29, 10.41], [-12.24, 2.87, 10.47], [-10.37, 2.75, 10.47], [-12.83, 1.3, 11.28], [-14.72, 1.21, 11.35], [-9.88, 4.52, 11.39], [-12.64, 4.48, 11.43], [-10.18, 1.23, 13.25], [-12.34, 1.18, 13.27], [-12.24, 4.5, 13.32], [-10.36, 4.39, 13.38], [-12.83, 2.95, 14.19], [-14.71, 2.85, 14.24], [-9.87, 6.16, 14.29], [-12.64, 6.12, 14.31], [-10.18, 2.85, 16.15], [-12.34, 2.81, 16.17], [-12.24, 6.12, 16.22], [-10.36, 6.02, 16.27], [-12.83, 4.58, 17.08], [-14.71, 4.47, 17.14], [-9.87, 1.0, 17.19], [-12.64, 0.96, 17.21], [-10.18, 4.48, 19.04], [-12.34, 4.44, 19.07], [-12.24, 0.96, 19.11], [-10.36, 0.86, 19.17], [-12.83, 6.2, 19.98], [-14.71, 6.1, 20.04], [-9.87, 2.63, 20.08], [-12.64, 2.59, 20.11], [-10.18, 6.13, 21.91], [-12.36, 6.06, 21.96], [-12.25, 2.6, 21.98], [-10.36, 2.52, 22.06], [-12.83, 1.06, 22.82], [-14.7, 0.95, 22.86], [-9.86, 4.31, 22.91], [-12.7, 4.19, 22.94], [-10.2, 0.95, 24.77], [-12.37, 0.96, 24.82], [-12.32, 4.26, 24.83], [-10.43, 4.2, 24.88], [-12.79, 2.74, 25.81], [-14.6, 2.53, 25.69], [-10.04, 5.94, 25.89], [-12.74, 5.9, 25.59], [-8.73, 0.19, 52.89], [-7.18, 5.05, 53.02], [-2.88, 2.13, 53.03], [-5.03, 0.18, 51.3], [-8.72, 3.58, 51.65], [-2.81, 4.9, 50.04], [-7.24, 2.26, 50.04], [-8.73, 0.19, 49.92], [-5.02, 3.58, 48.65], [-3.5, 1.55, 48.6], [-6.55, 5.6, 48.6], [-8.73, 3.57, 47.13], [-5.02, 0.18, 47.12], [-6.54, 1.55, 45.63], [-3.51, 5.6, 45.63], [-5.03, 3.58, 45.62], [-8.73, 0.18, 44.28], [-7.22, 4.94, 44.27], [-2.83, 2.21, 44.27], [-5.03, 0.18, 42.78], [-8.72, 3.58, 42.77], [-2.84, 4.94, 41.28], [-7.21, 2.2, 41.28], [-8.73, 0.18, 41.27], [-5.03, 3.58, 39.93], [-3.52, 1.55, 39.92], [-6.53, 5.61, 39.92], [-8.73, 3.57, 38.43], [-5.02, 0.18, 38.42], [-6.54, 1.55, 36.93], [-3.51, 5.6, 36.93], [-5.03, 3.58, 36.91], [-1.33, 0.18, 35.58], [-7.22, 4.94, 35.56], [-2.83, 2.21, 35.57], [-5.03, 0.18, 34.08], [-8.72, 3.58, 34.07], [-2.77, 4.98, 32.55], [-7.33, 2.11, 32.56], [-8.88, 0.16, 32.4], [-5.14, 3.45, 31.3], [-3.44, 1.57, 31.3], [-6.59, 5.53, 31.18], [-7.8, 4.1, 28.19], [-4.84, 0.0, 29.89], [-6.05, 1.26, 28.04], [-3.36, 5.36, 28.44], [-4.06, 2.94, 27.96], [-1.33, 0.19, 52.89], [-14.58, 5.05, 53.02], [-10.28, 2.13, 53.03], [-12.43, 0.18, 51.3], [-1.32, 3.58, 51.65], [-10.21, 4.9, 50.04], [-14.64, 2.26, 50.04], [-1.32, 0.19, 49.92], [-12.42, 3.58, 48.65], [-10.9, 1.55, 48.6], [-13.95, 5.6, 48.6], [-1.33, 3.57, 47.13], [-12.42, 0.18, 47.12], [-13.94, 1.55, 45.63], [-10.91, 5.6, 45.63], [-12.43, 3.58, 45.62], [-1.33, 0.18, 44.28], [-14.62, 4.94, 44.27], [-10.23, 2.21, 44.27], [-12.43, 0.18, 42.78], [-1.32, 3.58, 42.77], [-10.24, 4.94, 41.28], [-14.62, 2.2, 41.28], [-1.33, 0.18, 41.27], [-12.43, 3.58, 39.93], [-10.92, 1.55, 39.92], [-13.93, 5.61, 39.92], [-1.33, 3.57, 38.43], [-12.42, 0.18, 38.42], [-13.94, 1.55, 36.93], [-10.91, 5.6, 36.93], [-12.43, 3.58, 36.91], [-8.73, 0.18, 35.58], [-14.62, 4.94, 35.56], [-10.23, 2.21, 35.57], [-12.43, 0.18, 34.08], [-1.32, 3.58, 34.07], [-10.35, 4.94, 32.68], [-14.48, 2.27, 32.62], [-1.17, 0.18, 32.54], [-12.28, 3.67, 31.17], [-10.94, 1.88, 30.01], [-13.77, 5.75, 31.08], [-1.13, 3.57, 30.01], [-12.6, 0.18, 29.15], [-0.05, 1.07, 28.07], [-10.79, 5.33, 28.4], [-11.81, 2.83, 27.71]], "relaxed_positions_A": [[-5.37, 4.73, 7.61], [-7.35, 4.68, 7.45], [-7.2, 1.22, 7.94], [-5.46, 1.12, 7.57], [-7.93, 6.41, 8.39], [-9.83, 6.36, 8.42], [-4.94, 2.88, 8.44], [-7.7, 2.9, 8.55], [-5.26, 6.38, 10.38], [-7.41, 6.29, 10.41], [-7.3, 2.87, 10.47], [-5.43, 2.75, 10.47], [-7.9, 1.3, 11.28], [-9.79, 1.21, 11.35], [-4.94, 4.52, 11.39], [-7.71, 4.48, 11.43], [-5.24, 1.23, 13.25], [-7.4, 1.18, 13.27], [-7.31, 4.5, 13.32], [-5.43, 4.39, 13.38], [-7.9, 2.95, 14.19], [-9.78, 2.85, 14.24], [-4.94, 6.16, 14.29], [-7.71, 6.12, 14.31], [-5.24, 2.85, 16.15], [-7.4, 2.81, 16.17], [-7.31, 6.12, 16.22], [-5.43, 6.02, 16.27], [-7.9, 4.58, 17.08], [-9.78, 4.47, 17.14], [-4.94, 1.0, 17.19], [-7.71, 0.96, 17.21], [-5.24, 4.48, 19.04], [-7.4, 4.44, 19.07], [-7.31, 0.96, 19.11], [-5.43, 0.86, 19.17], [-7.9, 6.2, 19.98], [-9.78, 6.1, 20.04], [-4.94, 2.63, 20.08], [-7.71, 2.59, 20.11], [-5.24, 6.1, 21.93], [-7.4, 6.09, 21.98], [-7.31, 2.59, 22.03], [-5.42, 2.53, 22.09], [-7.89, 1.05, 22.94], [-9.77, 0.94, 22.88], [-4.95, 4.31, 23.01], [-7.72, 4.23, 22.99], [-5.32, 0.91, 24.78], [-7.48, 0.87, 25.01], [-7.41, 4.26, 24.91], [-5.51, 4.21, 25.06], [-8.01, 2.73, 25.87], [-9.76, 2.6, 25.44], [-4.75, 5.99, 25.98], [-7.98, 5.79, 25.85], [-0.44, 4.73, 7.61], [-2.42, 4.68, 7.45], [-2.27, 1.22, 7.94], [-0.53, 1.12, 7.57], [-3.0, 6.41, 8.39], [-4.9, 6.36, 8.42], [-0.01, 2.88, 8.44], [-2.77, 2.9, 8.55], [-0.33, 6.38, 10.38], [-2.48, 6.29, 10.41], [-2.37, 2.87, 10.47], [-0.5, 2.75, 10.47], [-2.96, 1.3, 11.28], [-4.86, 1.21, 11.35], [-0.01, 4.52, 11.39], [-2.78, 4.48, 11.43], [-0.31, 1.23, 13.25], [-2.47, 1.18, 13.27], [-2.38, 4.5, 13.32], [-0.5, 4.39, 13.38], [-2.96, 2.95, 14.19], [-4.84, 2.85, 14.24], [-0.0, 6.16, 14.29], [-2.77, 6.12, 14.31], [-0.31, 2.85, 16.15], [-2.47, 2.81, 16.17], [-2.38, 6.12, 16.22], [-0.5, 6.02, 16.27], [-2.96, 4.58, 17.08], [-4.84, 4.47, 17.14], [-0.0, 1.0, 17.19], [-2.77, 0.96, 17.21], [-0.31, 4.48, 19.04], [-2.47, 4.44, 19.07], [-2.38, 0.96, 19.11], [-0.5, 0.86, 19.17], [-2.96, 6.2, 19.98], [-4.84, 6.1, 20.04], [-0.0, 2.63, 20.08], [-2.77, 2.59, 20.11], [-0.32, 6.09, 21.94], [-2.49, 6.06, 21.99], [-2.39, 2.59, 21.99], [-0.5, 2.51, 22.06], [-2.97, 1.06, 22.86], [-4.85, 0.94, 22.91], [-0.05, 4.26, 23.01], [-2.78, 4.17, 22.99], [-0.25, 0.97, 24.75], [-2.41, 0.99, 24.84], [-2.39, 4.22, 24.92], [-0.5, 4.12, 25.1], [-3.05, 2.71, 25.83], [-4.83, 2.56, 25.46], [-14.73, 6.01, 25.89], [-2.84, 5.91, 25.48], [-10.3, 4.73, 7.61], [-12.29, 4.68, 7.45], [-12.13, 1.22, 7.94], [-10.4, 1.12, 7.57], [-12.87, 6.41, 8.39], [-14.77, 6.36, 8.42], [-9.88, 2.88, 8.44], [-12.64, 2.9, 8.55], [-10.19, 6.38, 10.38], [-12.35, 6.29, 10.41], [-12.24, 2.87, 10.47], [-10.37, 2.75, 10.47], [-12.83, 1.3, 11.28], [-14.72, 1.21, 11.35], [-9.88, 4.52, 11.39], [-12.64, 4.48, 11.43], [-10.18, 1.23, 13.25], [-12.34, 1.18, 13.27], [-12.24, 4.5, 13.32], [-10.36, 4.39, 13.38], [-12.83, 2.95, 14.19], [-14.71, 2.85, 14.24], [-9.87, 6.16, 14.29], [-12.64, 6.12, 14.31], [-10.18, 2.85, 16.15], [-12.34, 2.81, 16.17], [-12.24, 6.12, 16.22], [-10.36, 6.02, 16.27], [-12.83, 4.58, 17.08], [-14.71, 4.47, 17.14], [-9.87, 1.0, 17.19], [-12.64, 0.96, 17.21], [-10.18, 4.48, 19.04], [-12.34, 4.44, 19.07], [-12.24, 0.96, 19.11], [-10.36, 0.86, 19.17], [-12.83, 6.2, 19.98], [-14.71, 6.1, 20.04], [-9.87, 2.63, 20.08], [-12.64, 2.59, 20.11], [-10.19, 6.12, 21.92], [-12.37, 6.06, 21.97], [-12.25, 2.6, 21.98], [-10.35, 2.52, 22.06], [-12.83, 1.06, 22.82], [-14.7, 0.95, 22.86], [-9.86, 4.31, 22.92], [-12.71, 4.18, 22.94], [-10.21, 0.95, 24.77], [-12.36, 0.96, 24.82], [-12.31, 4.26, 24.83], [-10.43, 4.19, 24.89], [-12.8, 2.74, 25.82], [-14.6, 2.53, 25.69], [-10.03, 5.94, 25.89], [-12.75, 5.9, 25.58], [-8.72, 0.2, 52.88], [-7.16, 5.05, 53.0], [-2.87, 2.13, 53.01], [-5.02, 0.19, 51.29], [-8.71, 3.58, 51.64], [-2.8, 4.9, 50.03], [-7.23, 2.26, 50.03], [-8.72, 0.19, 49.9], [-5.01, 3.58, 48.64], [-3.49, 1.55, 48.59], [-6.54, 5.61, 48.59], [-8.72, 3.58, 47.12], [-5.01, 0.19, 47.11], [-6.53, 1.56, 45.62], [-3.5, 5.6, 45.62], [-5.02, 3.58, 45.6], [-8.72, 0.19, 44.27], [-7.21, 4.94, 44.25], [-2.82, 2.22, 44.26], [-5.01, 0.19, 42.76], [-8.71, 3.58, 42.76], [-2.83, 4.95, 41.27], [-7.2, 2.21, 41.27], [-8.72, 0.19, 41.25], [-5.02, 3.58, 39.91], [-3.51, 1.55, 39.9], [-6.52, 5.61, 39.9], [-8.72, 3.58, 38.41], [-5.01, 0.19, 38.41], [-6.53, 1.56, 36.92], [-3.5, 5.6, 36.91], [-5.02, 3.58, 36.9], [-1.32, 0.19, 35.56], [-7.21, 4.94, 35.55], [-2.82, 2.22, 35.55], [-5.01, 0.19, 34.06], [-8.71, 3.58, 34.05], [-2.76, 4.98, 32.54], [-7.34, 2.1, 32.54], [-8.87, 0.13, 32.4], [-5.15, 3.43, 31.3], [-3.42, 1.58, 31.29], [-6.58, 5.52, 31.22], [-7.73, 4.14, 28.18], [-4.85, 0.01, 29.91], [-6.09, 1.22, 28.06], [-3.42, 5.3, 28.46], [-4.05, 2.88, 27.97], [-1.32, 0.2, 52.88], [-14.57, 5.05, 53.0], [-10.27, 2.13, 53.01], [-12.42, 0.19, 51.29], [-1.31, 3.58, 51.64], [-10.2, 4.9, 50.03], [-14.63, 2.26, 50.03], [-1.31, 0.19, 49.9], [-12.41, 3.58, 48.64], [-10.89, 1.55, 48.59], [-13.94, 5.61, 48.59], [-1.31, 3.58, 47.12], [-12.41, 0.19, 47.11], [-13.93, 1.56, 45.62], [-10.9, 5.6, 45.62], [-12.42, 3.58, 45.6], [-1.32, 0.19, 44.27], [-14.61, 4.94, 44.25], [-10.22, 2.22, 44.26], [-12.42, 0.19, 42.76], [-1.31, 3.58, 42.76], [-10.23, 4.95, 41.27], [-14.6, 2.21, 41.27], [-1.32, 0.19, 41.25], [-12.42, 3.58, 39.91], [-10.91, 1.55, 39.9], [-13.92, 5.61, 39.9], [-1.31, 3.58, 38.41], [-12.41, 0.19, 38.41], [-13.93, 1.56, 36.92], [-10.9, 5.6, 36.91], [-12.42, 3.58, 36.9], [-8.72, 0.19, 35.56], [-14.61, 4.94, 35.55], [-10.22, 2.22, 35.55], [-12.42, 0.19, 34.06], [-1.31, 3.58, 34.05], [-10.35, 4.93, 32.66], [-14.47, 2.27, 32.61], [-1.16, 0.18, 32.5], [-12.3, 3.66, 31.17], [-10.9, 1.92, 29.99], [-13.74, 5.78, 31.08], [-1.09, 3.58, 29.97], [-12.57, 0.21, 29.13], [-0.06, 1.0, 28.08], [-10.78, 5.33, 28.41], [-11.78, 2.8, 27.7]], "largest_force_eV_per_A": 0.037}, "notes_on_the_results": {"warnings": ["The joined cell has rearranged, moving an atom of Ba in Ag₂BaSnSe₄ by 1.9 Å, and another search could end elsewhere.", "The crystals have begun to react or mix, and the values include that. These atoms have lost at least half of their shortest bonds to their own crystal, and are bonded to the other: 1 Se of Ag₂BaSnSe₄ (from Ag to Sc)."]}, "run_times": ["structure search with the learned potential PET-MAD and D3 (264 atoms): 473 s on 16 vCPUs (Intel Xeon).", "r²SCAN+rVV10 potentials and edges of a bulk crystal in our DFT code, 2 runs (8 atoms): 4 to 8 s each on 16 vCPUs (AMD EPYC).", "HSE06 band edges of a bulk crystal in our DFT code, 2 runs (8 atoms): 5 to 16 s each on 16 vCPUs (AMD EPYC).", "r²SCAN+rVV10 relaxation of a slab in our DFT code (264 atoms): 1,347 s on 60 vCPUs (Intel Xeon).", "r²SCAN+rVV10 single point of a slab in our DFT code (264 atoms): 641 s on 60 vCPUs (Intel Xeon).", "r²SCAN+rVV10 relaxation of a slab in our DFT code, 2 runs (96 to 168 atoms): 240 to 335 s each on 16 vCPUs (AMD EPYC).", "r²SCAN+rVV10 single point of a slab in our DFT code, 2 runs (96 to 168 atoms): 81 to 111 s each on 16 vCPUs (AMD EPYC)."]}